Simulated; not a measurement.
{"series": "Pairs of Mg on a site of Al with a defect on a site of O in rhombohedral LaAlO3, at the charge +1", "what_changes": "the partner", "about": "These values are gathered from the members' own records, and the series may have further members that aren't given here. A pair of members is compared in the methods that have both. The methods disagree on it if two put it in opposite orders, each by more than any stated margin, and it's otherwise too close to tell if one is within that margin. Signs are counted likewise. A percentage is null where the mean size is within the margin. Agreement between methods doesn't show that they're right.", "quantities": [{"quantity": "the relaxation volume with the Fermi level tied to the conduction band's edge, in Å³", "methods_and_checks": ["Plane-wave PAW DFT, from supercells' stresses, with each method on its own lattice. Against measurements, and as a share of their mean size, HSE06 missed the volumes of 12 dopants in Si, Ge, GaAs and diamond by 20% on average, the pressure shifts of 16 levels in Si, Ge, GaAs and InP by 19%, and the traceless dipoles of 6 defects in Si and diamond by 26%, with every clear sign right. Most of those levels' shifts are largely the band's own. No other host was checked, and so no oxide or nitride."], "members": [{"member": "F on a site of O", "HSE06": 6.4, "DD-r²SCAN": 6.0, "HSEsol": 5.5}, {"member": "a vacancy of O", "HSE06": 3.4, "DD-r²SCAN": 3.2, "r²SCAN": 3.7}], "agreement": {"margin": 0.7, "all methods": {"on_each_member's_sign": {"agree": 2, "disagree": 0}, "on_each_pair's_order": {"agree": 1, "disagree": 0}}, "DD-r²SCAN against HSE06": {"on_each_member's_sign": {"agree": 2, "disagree": 0}, "on_each_pair's_order": {"agree": 1, "disagree": 0}, "mean_difference": -0.3, "mean_absolute_difference_as_percent_of_the_mean_size": 6.1, "mean_absolute_difference_in_changes_between_members_as_percent_of_their_mean_size": 6.7}}}]}